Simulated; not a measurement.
{"formula": "Zr5Ti5Sn6", "space_group": "Amm2", "property": "plasma frequency and Fermi velocity", "method": {"name": "r²SCAN", "program": "The DFT code and BoltzTraP2 26.3.1", "known_error": "In our tests on 28 metals, its plasma frequencies missed the measured ones by 13% in the median and were mostly too high, most of all in the magnets Fe and FeSn, at 1.7 and 2.6 times the measured."}, "notes": ["BoltzTraP2 interpolated the bands from 754 irreducible k-points. The sums over the Fermi surface are at 300 K, without spin–orbit coupling. The plasma frequency is Drude's, unscreened. All electrons are taken to have one mean free path λ, which isn't calculated. Correlations that make electrons heavier are left out."], "structure": {"cell": {"a": 5.566, "b": 14.182, "c": 8.366}, "sites": [["Zr", "2a", 0, 0, 0], ["Zr", "4d", 0, 0.1183, 0.3661], ["Zr", "4e", 0.5, 0.1198, 0.1298], ["Ti", "2b", 0.5, 0, 0.5048], ["Ti", "8f", 0.2503, 0.168, 0.7511], ["Sn", "2a", 0, 0, 0.6465], ["Sn", "2b", 0.5, 0, 0.8469], ["Sn", "4d", 0, 0.2013, 0.0485], ["Sn", "4e", 0.5, 0.1956, 0.4518]], "relaxed_in": "r²SCAN", "starting_structure": "a guess, made by putting other elements into another crystal's structure, and relaxing or resizing it with learned potentials"}, "values": {"plasma_frequency_eV": 2.18, "rms_fermi_velocity_1e5_m_per_s": 2.56, "resistivity_times_mean_free_path_1e-16_ohm_m2": 27.7, "lowest_plasma_frequency_eV": 1.8, "highest_plasma_frequency_eV": 2.7, "resistivity_times_mean_free_path_along_best_axis_1e-16_ohm_m2": 19.1, "resistivity_times_mean_free_path_along_worst_axis_1e-16_ohm_m2": 38.0}, "ground_state": {"method": "r²SCAN", "program": "dft", "energy_above_hull_meV_per_atom": 4, "magnetic_order": "none"}, "notes_on_the_results": {"notes": ["The plasma frequency is 2.70 eV along a, 1.92 along c and 1.80 along b, with a root mean square of 2.18. On their own k-mesh, these sums have 0.57 states per eV and atom at the Fermi level.", "The resistivity times λ is 19.1 × 10⁻¹⁶ Ω m² along a, 33.8 along c and 38.0 along b, with a harmonic mean of 27.7."]}, "run_times": {"this_property": ["r²SCAN single point with band energies, 7 runs (16 atoms, 175 k-points): from 22 s (bands at 52 k-points) to 1.8 min (bands at 754 k-points) on 16 vCPUs (AMD EPYC), summing to 7.5 min.", "BoltzTraP2, band interpolation and Boltzmann transport, 4 runs (16 atoms): from 2 s (8 bands, 52 irreducible k-points) to 5 s (9 bands, 754 irreducible k-points) on 4 vCPUs (AMD EPYC), summing to 13 s.", "Together these used 2.0 vCPU-hours."]}}